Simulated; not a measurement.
{"material": "Pnma PtSi(011) on I4₁/a BaWO₄(101)", "family": "metals on semiconductors and insulators", "design": {"substrate": "BaWO4", "film": "PtSi", "fit": 1}, "method": "One abrupt interface between two stoichiometric slabs in vacuum, at 0 K, with the film strained to the substrate. Indices are on the axes of each space group's standard setting. Each crystal was relaxed beforehand in r²SCAN+rVV10 in VASP. The learned potential PET-MAD ranked its faces and endings, and with D3 chose the arrangement, and but for magnetic metals and some other magnets set the film's thinning and inner displacements and each slab's far face, which DFT holds as they are. r²SCAN+rVV10 in our DFT code (PAW, 480 eV, dipole correction) relaxed up to 6 Å on each side of the interface, and the same atoms of each slab alone, for up to three pairs of endings. The values are those of the pair with the highest work of separation less the cost of its two cuts, which is the potential's less what the bare slabs gain in DFT. Band edges are those of the unstrained bulk crystals in HSE06, plus any spin–orbit shift from r²SCAN in VASP, lined up by the atoms' potentials in each slab's middle, and followed to the interface along any field there.", "check_against_measurements": {"summary": "The barriers were compared with published measurements on 249 pairs, whatever face was measured and with a pair's two barriers related by its measured gap, and were 0.45 eV off for electrons and 0.53 for holes (root mean square), with the largest misses on wide gaps. Their differences between two substrates under one metal beat predicting none, though for electrons only narrowly without the gaps of over 5 eV, but those between two metals on one substrate didn't: they were 0.44 eV off against 0.38, though 70% of those measured at 0.2 eV or more had the right sign. The works were compared with those of 62 pairs, mostly from liquid drops on ceramics or glass and then raised by 28% (the median by which the solid metals' calculated surface energies exceed their liquids' measured surface tensions), and were 0.76 J/m² too high on average, most of all on nitrides, SiC and diamond, and their differences were worse than predicting none (1.04 against 0.54 J/m²). The dipole is unchecked. Where two metals' barriers were calculated to differ by 0.65 eV or more, the measured difference was typically a third of that, so a ranking of metals is the calculation's, and may not hold in real contacts. The 25 electron barriers that were calculated at 0.6 eV or less, with 1.5 eV or more for holes, were 0.5 eV too low on average. About a fifth of the library was added after this comparison: most of its magnets, ordered alloys and semimetals, every crystal of over 24 atoms, and those with Pr, Nd or a noble gas. Eleven electron barriers with those metals, seven of them Cr's, were then 0.77 eV off, or 0.43 without Cr on BN, which was 2.2 eV too low. Three more were stopped unfinished.", "properties": {"electron barrier": {"bar": "missed, with an error in a change of substrate of 0.63 eV, against a bar of 0.40 and 1.31 for predicting no change", "least_change_taken_as_resolved": "0.65 eV"}, "hole barrier": {"bar": "missed, with an error in a change of substrate of 0.80 eV, against a bar of 0.40 and 1.71 for predicting no change", "least_change_taken_as_resolved": "0.8 eV"}}, "failed": {"a barrier's change between two metals on one substrate": "an error of 0.44 eV, against a bar of 0.40 and 0.38 for predicting no change", "work of separation": "an error in a change of 1.04 J/m², against a bar of 0.45 and 0.54 for predicting no change"}}, "known_limit": "Against measurements of liquid metals on crystals with a gap, this method's works of separation did worse than predicting no change. They are those of ideal, clean faces, and can be many times the measured ones, above all on diamond, SiC and nitrides. Our DFT code often warns that a k-mesh, which is shifted off Γ, lacks the crystal's symmetry. For 107 bulk crystals with that warning, the HSE06 gaps were within 0.1 eV of VASP's. Its effect on the slabs is untested.", "warnings": ["Nothing tests how far the two crystals would react in time, or whether this interface could be grown. Other faces, endings or oxygen contents can give very different values."], "substrate": {"formula": "BaWO4", "space_group": "I4_1/a", "lattice_lengths_A": [5.609, 5.609, 12.56], "face": "(101)", "cells_in_the_ending": 1, "outer_planes_before_relaxing": "BaO, O at 0.5 Å, O at 1.0 Å, WO at 1.4 Å", "on_the_relaxed_bare_face": "each element's outermost atom lies at a depth of 0.0 Å for O, 0.1 Å for Ba and 1.1 Å for W", "hse06_gap_eV": 6.22, "r2scan_rvv10_gap_without_spin_orbit_coupling_eV": 5.19, "spin_orbit_coupling_included": true, "bare_ionisation_energy_eV": 6.62, "bare_electron_affinity_eV": 0.41}, "film": {"formula": "PtSi", "space_group": "Pnma", "lattice_lengths_A": [5.611, 3.606, 5.932], "face": "(011)", "cells_in_the_ending": 1, "outer_planes_before_relaxing": "Si₂, Pt₂ at 0.9 Å, Pt₂ at 1.2 Å, Si₂ at 2.1 Å", "on_the_relaxed_bare_face": "each element's outermost atom lies at a depth of 0.0 Å for Si and 1.0 Å for Pt", "note": "The lattice lengths are the unstrained crystal's, and the bare levels the strained film's.", "bare_work_function_eV": 5.02}, "fit": "2 cells of PtSi(011) on 2 of BaWO₄(101), with [100] along [010], in 77.2 Å² and 160 atoms; the film is strained by +0.0% and −0.9% in the plane and +0.5% along its normal", "values": {"electron_barrier_eV": 1.16, "hole_barrier_eV": 5.05, "work_of_separation_J_per_m2": 0.68, "shortest_distance_across_A": 1.74, "interface_dipole_eV": 3.45}, "standard_errors": {}, "definitions": {"electron_barrier_eV": "The substrate's conduction edge less the Fermi level.", "hole_barrier_eV": "The Fermi level less the substrate's valence edge.", "work_of_separation_J_per_m2": "The energy to part the interface into two relaxed slabs, with the film still strained.", "shortest_distance_across_A": "The shortest distance between an atom of the substrate and one of the film.", "interface_dipole_eV": "How far joining raises the film's levels against the substrate's, from where a common vacuum level puts them."}, "search": ["the learned potential PET-MAD, with D3's dispersion, relaxed 32 placings, and has a work of separation of 0.90 J/m² for this one", "BaWO₄ ends, before relaxing and in one cell of its face, in BaO, O at 0.5 Å, O at 1.0 Å, WO at 1.4 Å", "PtSi ends, before relaxing and in one cell of its face, in Si₂, Pt₂ at 0.9 Å, Pt₂ at 1.2 Å, Si₂ at 2.1 Å"], "other_endings": [], "bonding": "shortest distance across 1.74 Å (Si–O, the film's atom first); contacts within 1.17 times their covalent radii and 0.7 Å of both atoms' shortest: Si–O 2.6 per nm² at 1.74–1.76 Å, Si–Ba 2.6 per nm² at 3.18–3.81 Å, Pt–Ba 2.6 per nm² at 3.22–3.39 Å", "structure": {"cell_A": [[5.609, 0.0, 0.0], [0.0, 13.756, 0.0], [0.0, 0.0, 46.08]], "symbols": "Ba O O O W O O W O O O Ba Ba O O O W O O W O O O Ba Ba O O O W O O W O O O Ba Ba O O O W O O W O O O Ba Ba O O O W O O W O O O Ba Ba O O O W O O W O O O Ba Ba O O O W O O W O O O Ba Ba O O O W O O W O O O Ba Si Si Pt Pt Pt Pt Si Si Si Si Pt Pt Pt Pt Si Si Si Si Pt Pt Pt Pt Si Si Si Si Pt Pt Pt Pt Si Si Si Si Pt Pt Pt Pt Si Si Si Si Pt Pt Pt Pt Si Si Si Si Pt Pt Pt Pt Si Si Si Si Pt Pt Pt Pt Si Si", "substrate_atoms": 96, "positions_from_the_learned_potential_A": [[2.88, 1.78, 6.99], [1.74, 6.6, 6.88], [3.43, 4.28, 7.21], [0.66, 3.11, 7.77], [2.85, 5.77, 7.98], [1.44, 13.74, 8.25], [4.27, 1.68, 9.18], [5.61, 2.86, 9.38], [2.08, 5.41, 9.56], [4.91, 4.32, 10.14], [1.31, 2.25, 10.43], [2.81, 13.74, 10.65], [2.8, 4.03, 11.94], [4.31, 1.78, 12.16], [3.52, 6.6, 12.44], [0.72, 5.56, 12.91], [0.0, 1.16, 13.22], [1.3, 2.37, 13.46], [4.31, 3.97, 14.25], [0.0, 5.17, 14.5], [4.89, 0.78, 14.81], [4.89, 6.61, 15.27], [1.3, 4.55, 15.56], [2.8, 2.3, 15.78], [2.8, 6.31, 17.06], [4.31, 4.07, 17.28], [0.72, 2.01, 17.56], [3.52, 0.96, 18.03], [0.0, 3.45, 18.34], [1.3, 4.65, 18.59], [4.31, 6.25, 19.37], [2.8, 0.58, 19.62], [4.89, 3.06, 19.93], [2.09, 2.02, 20.39], [1.3, 6.84, 20.68], [2.8, 4.59, 20.9], [0.01, 1.75, 22.12], [4.14, 6.32, 22.49], [0.7, 4.31, 22.64], [3.77, 3.04, 23.68], [5.58, 5.75, 23.4], [4.12, 0.13, 23.68], [1.45, 1.58, 24.55], [2.89, 2.47, 25.1], [5.08, 5.45, 25.07], [2.27, 3.88, 25.89], [3.75, 1.44, 26.43], [0.21, 13.37, 25.71], [0.08, 8.66, 6.99], [4.54, 13.47, 6.88], [0.62, 11.16, 7.21], [3.47, 9.98, 7.77], [0.04, 12.64, 7.98], [4.25, 6.87, 8.25], [1.47, 8.56, 9.18], [2.8, 9.73, 9.38], [4.88, 12.29, 9.56], [2.1, 11.19, 10.14], [4.11, 9.12, 10.43], [0.0, 6.86, 10.65], [0.0, 10.91, 11.94], [1.51, 8.66, 12.16], [0.72, 13.47, 12.44], [3.52, 12.43, 12.91], [2.8, 8.04, 13.22], [4.1, 9.24, 13.46], [1.51, 10.84, 14.25], [2.8, 12.05, 14.5], [2.09, 7.65, 14.81], [2.09, 13.49, 15.27], [4.1, 11.43, 15.56], [0.0, 9.18, 15.78], [0.0, 13.19, 17.06], [1.51, 10.95, 17.28], [3.52, 8.88, 17.56], [0.72, 7.84, 18.03], [2.8, 10.33, 18.34], [4.1, 11.53, 18.59], [1.51, 13.13, 19.37], [0.0, 7.46, 19.62], [2.09, 9.94, 19.93], [4.89, 8.9, 20.39], [4.1, 13.72, 20.68], [0.0, 11.47, 20.9], [2.78, 8.63, 22.17], [1.37, 13.19, 22.63], [3.5, 11.22, 22.56], [0.46, 10.34, 23.85], [2.87, 12.63, 23.43], [1.23, 7.0, 23.54], [4.0, 8.61, 24.68], [5.38, 9.57, 25.27], [2.46, 12.17, 25.09], [5.01, 10.96, 26.51], [0.99, 8.55, 25.97], [2.62, 6.48, 25.79], [2.11, 9.61, 39.2], [1.23, 13.05, 39.2], [0.27, 8.23, 38.39], [3.07, 11.67, 38.38], [0.31, 11.06, 38.15], [3.03, 7.62, 38.14], [4.09, 9.65, 37.39], [4.86, 13.09, 37.4], [2.05, 11.34, 36.26], [1.3, 7.9, 36.27], [0.27, 9.93, 35.4], [3.07, 13.38, 35.39], [0.25, 12.79, 35.11], [3.09, 9.36, 35.1], [4.06, 11.41, 34.23], [4.89, 7.97, 34.23], [2.06, 13.13, 33.18], [1.26, 9.71, 33.19], [0.26, 11.76, 32.28], [3.06, 8.29, 32.36], [0.28, 7.72, 32.07], [3.05, 11.16, 32.08], [4.09, 13.18, 31.14], [4.82, 9.76, 31.27], [2.11, 7.94, 30.08], [1.23, 11.44, 30.0], [0.24, 6.54, 29.31], [3.1, 10.03, 29.36], [0.28, 9.33, 29.23], [3.04, 12.85, 29.01], [4.06, 8.06, 28.24], [4.79, 11.27, 28.19], [2.11, 2.73, 39.2], [1.23, 6.17, 39.2], [0.27, 1.35, 38.39], [3.07, 4.79, 38.38], [0.31, 4.18, 38.15], [3.03, 0.74, 38.14], [4.09, 2.77, 37.39], [4.86, 6.21, 37.4], [2.05, 4.46, 36.26], [1.3, 1.02, 36.27], [0.27, 3.05, 35.4], [3.07, 6.5, 35.39], [0.25, 5.92, 35.11], [3.09, 2.48, 35.1], [4.06, 4.53, 34.23], [4.89, 1.09, 34.23], [2.07, 6.23, 33.2], [1.27, 2.78, 33.18], [0.28, 4.84, 32.34], [3.05, 1.4, 32.3], [0.25, 0.83, 32.0], [3.07, 4.27, 32.06], [4.13, 6.31, 31.22], [4.84, 2.87, 31.17], [1.99, 1.05, 30.0], [1.26, 4.5, 30.05], [0.17, 13.39, 29.03], [3.1, 3.1, 29.37], [0.25, 2.48, 29.03], [3.09, 5.93, 29.14], [3.97, 1.22, 28.14], [4.91, 4.56, 28.23]], "relaxed_positions_A": [[2.88, 1.78, 6.99], [1.74, 6.6, 6.88], [3.43, 4.28, 7.21], [0.66, 3.11, 7.77], [2.85, 5.77, 7.98], [1.44, 13.74, 8.25], [4.27, 1.68, 9.18], [5.61, 2.86, 9.38], [2.08, 5.41, 9.56], [4.91, 4.32, 10.14], [1.31, 2.25, 10.43], [2.81, 13.74, 10.65], [2.8, 4.03, 11.94], [4.31, 1.78, 12.16], [3.52, 6.6, 12.44], [0.72, 5.56, 12.91], [0.0, 1.16, 13.22], [1.3, 2.37, 13.46], [4.31, 3.97, 14.25], [0.0, 5.17, 14.5], [4.89, 0.78, 14.81], [4.89, 6.61, 15.27], [1.3, 4.55, 15.56], [2.8, 2.3, 15.78], [2.8, 6.31, 17.06], [4.31, 4.07, 17.28], [0.72, 2.01, 17.56], [3.52, 0.96, 18.03], [0.0, 3.45, 18.34], [1.3, 4.65, 18.59], [4.31, 6.25, 19.37], [2.8, 0.58, 19.62], [4.89, 3.06, 19.93], [2.09, 2.02, 20.39], [1.3, 6.84, 20.68], [2.8, 4.59, 20.9], [0.02, 1.75, 22.17], [4.21, 6.38, 22.33], [0.67, 4.3, 22.58], [3.74, 3.01, 23.61], [5.56, 5.76, 23.34], [4.16, 0.06, 23.63], [1.47, 1.56, 24.52], [2.87, 2.51, 25.07], [4.95, 5.44, 24.95], [2.2, 3.93, 25.8], [3.76, 1.48, 26.39], [0.22, 13.4, 25.73], [0.08, 8.66, 6.99], [4.54, 13.47, 6.88], [0.62, 11.16, 7.21], [3.47, 9.98, 7.77], [0.04, 12.64, 7.98], [4.25, 6.87, 8.25], [1.47, 8.56, 9.18], [2.8, 9.73, 9.38], [4.88, 12.29, 9.56], [2.1, 11.19, 10.14], [4.11, 9.12, 10.43], [0.0, 6.86, 10.65], [0.0, 10.91, 11.94], [1.51, 8.66, 12.16], [0.72, 13.47, 12.44], [3.52, 12.43, 12.91], [2.8, 8.04, 13.22], [4.1, 9.24, 13.46], [1.51, 10.84, 14.25], [2.8, 12.05, 14.5], [2.09, 7.65, 14.81], [2.09, 13.49, 15.27], [4.1, 11.43, 15.56], [0.0, 9.18, 15.78], [0.0, 13.19, 17.06], [1.51, 10.95, 17.28], [3.52, 8.88, 17.56], [0.72, 7.84, 18.03], [2.8, 10.33, 18.34], [4.1, 11.53, 18.59], [1.51, 13.13, 19.37], [0.0, 7.46, 19.62], [2.09, 9.94, 19.93], [4.89, 8.9, 20.39], [4.1, 13.72, 20.68], [0.0, 11.47, 20.9], [2.77, 8.63, 22.25], [1.42, 13.24, 22.49], [3.44, 11.2, 22.46], [0.38, 10.37, 23.71], [2.85, 12.62, 23.36], [1.27, 6.94, 23.54], [4.02, 8.58, 24.64], [5.37, 9.61, 25.18], [2.39, 12.13, 24.98], [5.01, 10.98, 26.45], [1.03, 8.64, 25.82], [2.55, 6.52, 25.9], [2.14, 9.62, 39.21], [1.26, 13.06, 39.21], [0.3, 8.24, 38.39], [3.1, 11.68, 38.39], [0.34, 11.07, 38.15], [3.06, 7.63, 38.14], [4.12, 9.66, 37.4], [4.89, 13.1, 37.4], [2.08, 11.35, 36.27], [1.33, 7.91, 36.27], [0.3, 9.94, 35.41], [3.1, 13.38, 35.4], [0.28, 12.8, 35.12], [3.12, 9.37, 35.11], [4.09, 11.42, 34.24], [4.92, 7.98, 34.24], [2.06, 13.16, 33.18], [1.3, 9.74, 33.19], [0.31, 11.77, 32.21], [3.1, 8.31, 32.36], [0.32, 7.75, 32.07], [3.1, 11.18, 32.08], [4.1, 13.2, 31.13], [4.84, 9.76, 31.23], [2.15, 7.96, 30.05], [1.28, 11.48, 29.93], [0.29, 6.58, 29.32], [3.13, 10.04, 29.33], [0.3, 9.37, 29.18], [3.09, 12.88, 28.97], [4.15, 8.02, 28.2], [4.8, 11.29, 28.15], [2.14, 2.74, 39.21], [1.26, 6.18, 39.21], [0.3, 1.36, 38.39], [3.1, 4.8, 38.39], [0.34, 4.19, 38.15], [3.06, 0.75, 38.14], [4.12, 2.78, 37.4], [4.89, 6.22, 37.4], [2.08, 4.47, 36.27], [1.33, 1.03, 36.27], [0.3, 3.06, 35.41], [3.1, 6.51, 35.4], [0.28, 5.93, 35.12], [3.12, 2.49, 35.11], [4.09, 4.54, 34.24], [4.92, 1.1, 34.24], [2.09, 6.26, 33.2], [1.3, 2.8, 33.19], [0.32, 4.85, 32.35], [3.06, 1.42, 32.29], [0.26, 0.86, 31.97], [3.1, 4.3, 32.06], [4.19, 6.33, 31.24], [4.84, 2.89, 31.15], [2.01, 1.06, 29.98], [1.26, 4.51, 30.03], [0.21, 13.41, 28.95], [3.1, 3.12, 29.32], [0.26, 2.49, 29.03], [3.13, 5.91, 29.19], [3.99, 1.25, 28.12], [4.93, 4.59, 28.16]], "largest_force_eV_per_A": 0.072}, "run_times": ["structure search with the learned potential PET-MAD and D3 (160 atoms): 307 s on 16 vCPUs (AMD EPYC).", "r²SCAN+rVV10 potentials and edges of a bulk crystal in our DFT code (12 atoms): 6 s on 16 vCPUs (AMD EPYC).", "HSE06 band edges of a bulk crystal in our DFT code (12 atoms): 25 s on 16 vCPUs (Intel Xeon).", "r²SCAN+rVV10 relaxation of a slab in our DFT code, 3 runs (64 to 160 atoms): 155 to 1,619 s each on 16 vCPUs (Intel Xeon).", "r²SCAN+rVV10 single point of a slab in our DFT code, 3 runs (64 to 160 atoms): 55 to 438 s each on 16 vCPUs (Intel Xeon)."]}